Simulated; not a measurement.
{"series": "Adsorption of light diatomic gases on fluorinated bixbyite In₂O₃(111), with 3.4 bridging F per nm²", "what_changes": "the molecule", "about": "These values are gathered from the members' own records, and the series may have further members that aren't given here. A pair of members is compared in the methods that have both. The methods disagree on it if two put it in opposite orders, each by more than any stated margin, and it's otherwise too close to tell if one is within that margin. Signs are counted likewise. A percentage is null where the mean size is within the margin. Agreement between methods doesn't show that they're right.", "quantities": [{"quantity": "adsorption energy, in eV", "methods_and_checks": ["Plane-wave PAW DFT, with one adsorbate in a periodic slab's cell. A learned potential proposed the poses, r²SCAN+rVV10 relaxed the best, and the other functionals took its lowest structure, which they relaxed again on metals and left as it was elsewhere, so another form may be lower in them. Each value is for the lowest structure found in which the adsorbate stays whole, counted from the clean slab and the free adsorbate, and is negative for binding. A member that reacted in every start, or in effect in its lowest structure, is missing. Reactions weren't searched for and no barrier was calculated, so a member with no remark on a lower product may be only metastable too. Members can also differ in their cell, as each one's coverage shows, and unlike surfaces in their slab's thickness and in how fully they're ended."], "members": [{"member": "H2", "note": "0.6 per nm²; no bond to the surface; its class is unchecked against measurements", "r²SCAN+rVV10": -0.15, "rev-vdW-DF2": -0.1, "RPBE-D3": -0.08, "HSE06-D3": -0.16, "ωB97M-V": -0.16}, {"member": "N2", "note": "0.6 per nm²; N partly bonded to the surface's In at 2.71 Å; its class is unchecked against measurements", "r²SCAN+rVV10": -0.27, "rev-vdW-DF2": -0.19, "RPBE-D3": -0.15, "HSE06-D3": -0.26, "ωB97M-V": -0.26}, {"member": "CO", "note": "0.6 per nm²; C bonded to the surface's O at 1.30 Å, with 1 In–O bond of the slab opened; its class is unchecked against measurements", "r²SCAN+rVV10": -0.52, "rev-vdW-DF2": -0.26, "RPBE-D3": 0.14, "HSE06-D3": -0.48, "ωB97M-V": -0.15}, {"member": "NO", "note": "0.6 per nm²; N bonded to the surface's O at 1.25 Å, with 3 In–O and 2 In–F bonds of the slab opened; on a denser k-mesh than usual; this state may have a partly filled band, so its energy may depend more than usual on the coverage; its class is unchecked against measurements; its own record has a doubt", "r²SCAN+rVV10": -0.39, "rev-vdW-DF2": -0.6, "RPBE-D3": -0.2}, {"member": "O2", "note": "0.6 per nm²; no bond to the surface; its class is unchecked against measurements", "r²SCAN+rVV10": -0.25, "rev-vdW-DF2": -0.16, "RPBE-D3": -0.14, "HSE06-D3": -0.16, "ωB97M-V": -0.22}], "agreement": {"margin": 0.05, "all methods": {"on_each_member's_sign": {"agree": 4, "disagree": 1}, "on_each_pair's_order": {"agree": 3, "disagree": 4, "too_close_to_tell": 3}}, "rev-vdW-DF2 against r²SCAN+rVV10": {"on_each_member's_sign": {"agree": 5, "disagree": 0}, "on_each_pair's_order": {"agree": 8, "disagree": 1, "too_close_to_tell": 1}, "mean_difference": 0.054, "mean_absolute_difference_as_percent_of_the_mean_size": 43.7, "mean_absolute_difference_in_changes_between_members_as_percent_of_their_mean_size": 111.4}, "RPBE-D3 against r²SCAN+rVV10": {"on_each_member's_sign": {"agree": 4, "disagree": 1}, "on_each_pair's_order": {"agree": 4, "disagree": 4, "too_close_to_tell": 2}, "mean_difference": 0.23, "mean_absolute_difference_as_percent_of_the_mean_size": 72.8, "mean_absolute_difference_in_changes_between_members_as_percent_of_their_mean_size": 143.2}, "HSE06-D3 against r²SCAN+rVV10": {"on_each_member's_sign": {"agree": 4, "disagree": 0}, "on_each_pair's_order": {"agree": 4, "disagree": 0, "too_close_to_tell": 2}, "mean_difference": 0.0325, "mean_absolute_difference_as_percent_of_the_mean_size": 12.6, "mean_absolute_difference_in_changes_between_members_as_percent_of_their_mean_size": 29.2}, "ωB97M-V against r²SCAN+rVV10": {"on_each_member's_sign": {"agree": 4, "disagree": 0}, "on_each_pair's_order": {"agree": 2, "disagree": 2, "too_close_to_tell": 2}, "mean_difference": 0.1, "mean_absolute_difference_as_percent_of_the_mean_size": 35.3, "mean_absolute_difference_in_changes_between_members_as_percent_of_their_mean_size": 102.7}}}]}